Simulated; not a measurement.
{"series": "Competing phases: perovskite ATiO₃ with 1 Ca for A and 1 Hf for Ti in 8 formula units, with its cations in a quasi-random order, stress-free", "what_changes": "A", "about": "These values are gathered from the members' own records, and the series may have further members that aren't given here. A pair of members is compared in the methods that have both. The methods disagree on it if two put it in opposite orders, each by more than any stated margin, and it's otherwise too close to tell if one is within that margin. Signs are counted likewise. A percentage is null where the mean size is within the margin. Agreement between methods doesn't show that they're right.", "quantities": [{"quantity": "its energy over the compounds into which it could split, in meV per formula unit", "methods_and_checks": ["DFT in VASP at 0 K, in small ordered cells, from structures that the learned potential PET-MAD proposed. Each functional has its own relaxations, but for HSE06, which is on the r²SCAN+rVV10 structures. For such cells it has no check against measurements. A doped cell is one arrangement in one shape of cell, either of which can decide the sign of a change."], "members": [{"member": "Ba", "r²SCAN+rVV10": 53.8, "PBEsol": 55.8, "LDA": 69.8, "HSE06": 40.4}, {"member": "Sr", "r²SCAN+rVV10": 70.4, "PBEsol": 63.8, "LDA": 73.2, "HSE06": 66.0}], "agreement": {"margin": 1.5, "all methods": {"on_each_member's_sign": {"agree": 2, "disagree": 0}, "on_each_pair's_order": {"agree": 1, "disagree": 0}}, "PBEsol against r²SCAN+rVV10": {"on_each_member's_sign": {"agree": 2, "disagree": 0}, "on_each_pair's_order": {"agree": 1, "disagree": 0}, "mean_difference": -2.3, "mean_absolute_difference_as_percent_of_the_mean_size": 6.9, "mean_absolute_difference_in_changes_between_members_as_percent_of_their_mean_size": 51.8}, "LDA against r²SCAN+rVV10": {"on_each_member's_sign": {"agree": 2, "disagree": 0}, "on_each_pair's_order": {"agree": 1, "disagree": 0}, "mean_difference": 9.4, "mean_absolute_difference_as_percent_of_the_mean_size": 15.1, "mean_absolute_difference_in_changes_between_members_as_percent_of_their_mean_size": 79.5}, "HSE06 against r²SCAN+rVV10": {"on_each_member's_sign": {"agree": 2, "disagree": 0}, "on_each_pair's_order": {"agree": 1, "disagree": 0}, "mean_difference": -8.9, "mean_absolute_difference_as_percent_of_the_mean_size": 14.3, "mean_absolute_difference_in_changes_between_members_as_percent_of_their_mean_size": 54.2}}}]}